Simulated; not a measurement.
{"film": "amorphous In–Zn oxide (In:Zn = 1:3)", "defect": "two H in an oxygen vacancy", "series": "Pairs of H in oxygen vacancies in amorphous In–Zn oxide (In:Zn = 1:3), from site to site", "method": "Plane-wave PAW DFT in our DFT code, at the one k-point (¼, ¼, ¼) and at the film's own fixed lattice. r²SCAN found the structures, with the middle of a smooth cutoff at 330 eV in the searches and then at 540 eV. HSE06, DD-PBE0 and HISS are single points at those structures, at 510 eV. DD-PBE0 has 1/ε∞ = 0.252 of exact exchange, by the film's calculated ε∞, and HISS is a double range-separated hybrid. An even number of electrons was relaxed without spin, and then tested for a lower magnetic state in r²SCAN, but in the hybrids only at saddles with a narrow gap. \"HSE06, relaxed\" is no single point, but has each structure converged again in HSE06. At each charge DFT relaxed starting structures about the site, and for a full shell that stayed there a learned potential proposed more. The lowest form at the site was taken, which needn't be the lowest in the cell. Where hops were searched, it then settled, step by step, into any lower minimum that it reaches with its electrons kept, either over less than 0.2 eV or, if that minimum is no hop away, by a way no higher than its lowest hop. Values are for the settled form unless they say otherwise. At charge 0 only forms with both H on metals were searched, and others may lie lower. At +2, which was searched less widely, the pair is H₂, or one H on metal with a hydroxyl near it. A hop moves an O or H by over 1.5 Å to another site, or changes what an H is bonded to. It keeps any trapped electrons at every minimum and saddle on its way, and in r²SCAN has a barrier back of at least 0.15 eV. Its barrier is r²SCAN's highest saddle over the start, with no zero-point energy or correction for images. Where it has several, those within 0.1 eV of that one were tested too, and some lower ones, as where its prefactor is large. Its rate adds the waiting time over any of them that lengthens the wait by a quarter or more in some method. An untested one may still be the slowest. A rate is along that one way, and counts no time in any minimum but the start. A hop's end may fall further. A single hop may be undone, so these aren't the activation energies of diffusion. Climbing-image nudged elastic bands (NEBs) ran towards the likeliest neighbouring minima. A saddle was sought at each hump, and any that converged was relaxed down both sides, until saddles, or NEBs with no hump, joined the two ends, or a few rounds had run. The lowest hops found are given, with each sort of end in turn. Rates are from harmonic transition-state theory with quantum modes and no thermal expansion, times Skodje and Truhlar's tunnelling factor for a parabolic barrier. A prefactor is one saddle's rate divided by exp(−barrier/kT), so it includes the zero-point energy, which the barrier leaves out. Every method's rate has r²SCAN's prefactor, in which any other mode within 15 cm⁻¹ of zero counts as 15. The modes are the whole cell's, at the lower cutoff. Structures and charges are r²SCAN's. In, Ga and Zn count as bonded to O within 2.65, 2.35 and 2.5 Å, and to H within 2.45, 2.2 and 2.25. A bond to O is broken or made if it passes that by 0.15 Å on both sides. Coordinates are in Å from the O, the vacant site, the H or the middle of two H.", "film's_making": "The film is modelled by 7 cubic, periodic and stoichiometric cells of 153 atoms, with no surface and no hydrogen of their own. A learned potential cooled each from a melt, at 30 K/ps from 1,900 to 700 K, at no pressure. Most compositions were cooled more slowly, but those like this one then tend to crystallise. 3 more of this film's cells were dropped for beginning to crystallise. r²SCAN relaxed the cells to zero pressure, though a cube keeps a shear stress of about 1 GPa, and aged them: it put a vacancy (neutral, and +2) or a proton at each O, or a hydride beside each metal atom, relaxed, undid that and relaxed again, and kept any form that was over 0.04 eV lower with no O–O or metal–metal bond. A wider search can still find lower ones. A sputtered or ALD film isn't made so, and its structure may differ.", "known_errors": "At 34 sites r²SCAN's search was repeated with twice the effort and another seed. Of their 50 lowest barriers, 37 stayed within 0.05 eV. The rest moved by a median of 24%, and three several-fold, mostly as the defect began in another form. At the full cutoff and with opposite finite differences, 12 hops' r²SCAN prefactors moved by 0.08 of a decade (root mean square; 20%), but the harmonic approximation itself wasn't tested. Converged again in cells eight times as large, in r²SCAN at the lower cutoff, 61 barriers moved by 0.10 eV (root mean square; 12% of their mean), and most where the defect rearranges the film widely. Nine more had saddles whose filled level lay over r²SCAN's conduction edge or within 0.3 eV of it, and at least four of those ionised. Even with their electrons kept at the defect, the nine fell by 25% on average (17% in HSE06 at those structures), and two by over 75%. At the same structures, 31 r²SCAN barriers differed in VASP by 0.05 eV (root mean square; 6%). Against the RPA at the same structures, 36 barriers of defects with H were on average 12% lower in r²SCAN, and 7 to 8% in HSE06 and DD-PBE0, while HISS's scattered by 12%. For 24 of bare vacancies, the root mean square difference was 5% in HSE06 and DD-PBE0, 10% in r²SCAN and 14% in HISS.", "lab_check": "We found no measured barrier or rate that is known to be this defect's, so these values are unchecked. Models of films' anneals and transistors' drift that were built on like calculations have missed their tests against measurements.", "cell": {"atoms": "In18 Zn54 O81", "side_Å": 12.39, "film's_density_g/cm³": 6.03}, "site": "cell 3, site 77 (In2Zn2), an O that was chosen at random, apart from its cell's others", "charges": [{"charge": "0", "start": {"vacant_O_site_in_the_perfect_film": {"its_metals_(and_how_many_O_each_has)": "Zn at 1.92 Å (4 O), Zn at 2.15 Å (5 O), In at 2.17 Å (5 O), In at 2.43 Å (6 O)", "Bader_charge_e": -1.28, "electron's_potential_energy_over_the_mean_at_O_eV": 0.11}, "hydrogen_is": "two H on metals", "hydrogen": [{"nearest_O_Å": 2.564, "its_metals": "Zn at 1.64 Å (3 O), In at 1.84 Å (5 O)", "other_H_Å": 2.17, "Bader_charge_e": -0.44}, {"nearest_O_Å": 2.714, "its_metals": "Zn at 1.59 Å (3 O), Zn at 1.72 Å (4 O)", "other_H_Å": 2.17, "Bader_charge_e": -0.41}]}, "search": "31 relaxations at neighbouring places, 22 NEBs and 28 saddles", "ionising": "It can give electrons to the conduction band, as it becomes one H on metal and a hydroxyl. In r²SCAN the lowest such way found has its top 1.36 eV over the start. That is only an upper bound, and has no rate, since the band lies well over its true edge at this k-point.", "hops": [{"hop": "H moves among the metals", "saddles_on_the_way": 3, "H_moves_Å": [1.59, 2.16], "film's_change": {"furthest_move": "O by 1.51 Å", "move_over_0.5_Å": "3 O, 1 Zn and 1 In", "bonds_broken": "2 In–O and 4 Zn–O", "bonds_made": "4 Zn–O"}, "saddle": {"its_unstable_mode_moves_most": "O", "hydrogen": [{"nearest_O_Å": 2.569, "its_metals": "Zn at 1.84 Å (2 O), Zn at 1.98 Å (3 O), In at 2.05 Å (5 O)", "other_H_Å": 2.7, "Bader_charge_e": -0.48}, {"nearest_O_Å": 2.6, "its_metals": "Zn at 1.62 Å (2 O), Zn at 1.68 Å (4 O)", "other_H_Å": 2.7, "Bader_charge_e": -0.4}], "moving_O's_metals": "Zn at 1.92 Å (4 O), Zn at 1.97 Å (4 O), Zn at 1.97 Å (4 O)", "atoms_within_3.5_Å_of_the_moving_O_xyz": "O 0.00 0.00 0.00; Zn 1.07 1.55 -0.37; Zn 1.11 -1.60 -0.25; Zn -1.49 1.05 0.75; H 0.10 0.03 -2.62; Zn -0.36 -0.52 2.69; O -2.60 -0.59 0.79; O 2.35 1.49 1.11; Zn -1.66 -2.44 0.50; In -2.71 -0.27 -1.39; O -0.11 -3.05 -0.64; O -2.41 1.76 -0.92; O -0.77 2.52 1.75; Zn 1.70 0.18 -2.69; O 2.21 -1.89 1.35; O 2.22 -1.54 -1.97; O 2.62 1.43 -1.55; O 0.22 3.20 -1.08; O -0.74 -2.32 2.38"}, "end": {"hydrogen_is": "two H on metals", "hydrogen": [{"nearest_O_Å": 2.629, "its_metals": "Zn at 1.64 Å (2 O), In at 2.16 Å (4 O)", "other_H_Å": 2.698, "Bader_charge_e": -0.47}, {"nearest_O_Å": 2.685, "its_metals": "Zn at 1.64 Å (2 O), Zn at 1.87 Å (4 O)", "other_H_Å": 2.698, "Bader_charge_e": -0.44}]}, "end_over_the_start_eV": {"r²SCAN": 0.24, "HSE06": 0.16, "DD-PBE0": 0.16, "HISS": 0.08, "HSE06, relaxed": 0.16}, "barrier_eV": {"r²SCAN": 0.63, "HSE06": 0.63, "DD-PBE0": 0.64, "HISS": 0.65, "HSE06, relaxed": 0.62}, "barrier's_range_across_methods": {"eV": 0.02, "percent_of_their_mean": 4}, "notes": ["It has no rates, as the start or the saddle has another imaginary mode, or the saddle none."]}, {"hop": "from two H on metals to one H on metal and a hydroxyl", "saddles_on_the_way": 1, "H_moves_Å": [0.1, 2.74], "film's_change": {"furthest_move": "Zn by 0.63 Å", "move_over_0.5_Å": "2 Zn", "bonds_broken": "2 Zn–O", "bonds_made": "1 Zn–O"}, "saddle": {"its_unstable_mode_moves_most": "H", "hydrogen": [{"nearest_O_Å": 2.621, "its_metals": "Zn at 1.67 Å (3 O), In at 1.90 Å (5 O)", "other_H_Å": 3.477, "Bader_charge_e": -0.46}, {"nearest_O_Å": 1.448, "next_O_Å": 2.69, "between_those_O_Å": 2.71, "nearest_O's_metals": "Zn at 1.95 Å (4 O), Zn at 1.97 Å (4 O), In at 2.24 Å (6 O)", "its_metals": "Zn at 1.67 Å (3 O), Zn at 1.84 Å (3 O), Zn at 2.13 Å (4 O)", "other_H_Å": 3.477, "Bader_charge_e": -0.02}], "atoms_within_3.5_Å_of_the_moving_H_xyz": "H 0.00 0.00 0.00; O -0.61 -1.28 -0.30; Zn -0.56 1.42 -0.68; Zn 1.09 1.01 1.08; Zn 1.17 -1.73 0.43; O 1.84 -1.32 -1.46; O 2.03 -0.62 1.71; O -0.43 0.71 -2.59; Zn -1.44 -2.03 1.30; O -2.53 1.22 0.07; O -0.25 0.98 2.69; In -0.01 -1.52 -2.45; In -2.42 0.90 2.25; H 1.73 2.97 -0.56; O -0.96 3.32 -0.53", "imaginary_wavenumber_cm⁻¹": 1067}, "end": {"hydrogen_is": "one H on metal and a hydroxyl", "hydrogen": [{"nearest_O_Å": 2.556, "its_metals": "Zn at 1.64 Å (3 O), In at 1.86 Å (5 O)", "other_H_Å": 4.745, "Bader_charge_e": -0.46}, {"nearest_O_Å": 0.973, "next_O_Å": 2.05, "between_those_O_Å": 3.0, "nearest_O's_metals": "Zn at 2.02 Å (4 O), Zn at 2.04 Å (4 O), In at 2.40 Å (6 O)", "other_H_Å": 4.745, "Bader_charge_e": 0.56}], "trapped_electrons": {"of_the_highest_filled_level": "Zn with 3 O has 18% (and gains 0.52 e), Zn with 3 O has 18% (and gains 0.50 e)", "closest_of_those_metals": "Zn–Zn at 2.36 Å, against 2.66 in the perfect film"}}, "end_over_the_start_eV": {"r²SCAN": 0.4, "HSE06": 0.37, "DD-PBE0": 0.38, "HISS": 0.5, "HSE06, relaxed": 0.36}, "barrier_eV": {"r²SCAN": 1.17, "HSE06": 1.24, "DD-PBE0": 1.25, "HISS": 1.41, "HSE06, relaxed": 1.24}, "barrier's_range_across_methods": {"eV": 0.25, "percent_of_their_mean": 20}, "zero-point_change_eV": -0.07, "rates": {"100 °C": {"prefactor_THz": 220.0, "log10_of_the_rate_per_second": {"r²SCAN": -1.4, "HSE06": -2.4, "DD-PBE0": -2.5, "HISS": -4.8, "HSE06, relaxed": -2.4}, "range_in_decades": 3.4, "H's_rate_over_D's": 3.3}, "250 °C": {"prefactor_THz": 93.0, "log10_of_the_rate_per_second": {"r²SCAN": 2.7, "HSE06": 2.0, "DD-PBE0": 1.9, "HISS": 0.3, "HSE06, relaxed": 2.1}, "range_in_decades": 2.4, "H's_rate_over_D's": 2.1}, "400 °C": {"prefactor_THz": 65.0, "log10_of_the_rate_per_second": {"r²SCAN": 5.1, "HSE06": 4.5, "DD-PBE0": 4.5, "HISS": 3.2, "HSE06, relaxed": 4.6}, "range_in_decades": 1.9, "H's_rate_over_D's": 1.8}}, "notes": ["At the end, in r²SCAN, the highest filled level lies over the conduction edge or within 0.3 eV of it, so in a larger cell the band may take its electrons."]}, {"hop": "from two H on metals to H₂", "saddles_on_the_way": 3, "H_moves_Å": [1.93, 2.34], "film's_change": {"furthest_move": "O by 1.16 Å", "move_over_0.5_Å": "1 O and 1 Zn", "bonds_broken": "1 In–O and 1 Zn–O", "bonds_made": "2 Zn–O"}, "saddle": {"its_unstable_mode_moves_most": "H", "hydrogen": [{"nearest_O_Å": 2.415, "its_metals": "Zn at 1.85 Å (4 O), Zn at 1.97 Å (4 O)", "other_H_Å": 1.108, "Bader_charge_e": -0.35}, {"nearest_O_Å": 2.529, "its_metals": "Zn at 1.91 Å (3 O), Zn at 2.10 Å (4 O)", "other_H_Å": 1.108, "Bader_charge_e": -0.14}], "atoms_within_3.5_Å_of_the_moving_H_xyz": "H 0.00 0.00 0.00; H -0.13 0.72 -0.84; Zn 0.14 -0.79 1.73; Zn -1.90 -0.86 0.22; Zn -0.57 2.34 -0.08; In 1.82 -1.57 -0.66; O -2.15 1.26 0.45; Zn -0.37 0.05 -2.67; O -1.69 -1.22 -1.81; O 1.61 -0.16 -2.26; In 2.30 1.28 1.22; O 1.17 0.50 2.79; O 3.04 -0.66 0.75; O 0.95 2.84 1.20; O 0.62 -3.22 -0.68; O -1.88 -2.90 0.50; O 0.62 3.08 -1.54", "imaginary_wavenumber_cm⁻¹": 1252}, "end": {"hydrogen_is": "H₂", "hydrogen": [{"nearest_O_Å": 2.119, "its_metals": "Zn at 1.99 Å (4 O), Zn at 2.13 Å (4 O)", "other_H_Å": 0.749, "Bader_charge_e": -0.02}, {"nearest_O_Å": 2.073, "its_metals": "Zn at 2.07 Å (4 O), Zn at 2.18 Å (4 O)", "other_H_Å": 0.749, "Bader_charge_e": 0.0}], "trapped_electrons": {"of_the_highest_filled_level": "Zn with 3 O has 19% (and gains 0.57 e), In with 4 O has 10% (and gains 0.32 e), Zn with 4 O has 7% (and gains 0.17 e)", "closest_of_those_metals": "Zn–Zn at 2.50 Å, against 2.66 in the perfect film"}}, "end_over_the_start_eV": {"r²SCAN": 1.06, "HSE06": 1.03, "DD-PBE0": 1.05, "HISS": 1.19, "HSE06, relaxed": 1.02}, "barrier_eV": {"r²SCAN": 1.72, "HSE06": 1.76, "DD-PBE0": 1.79, "HISS": 1.96, "HSE06, relaxed": 1.76}, "barrier's_range_across_methods": {"eV": 0.23, "percent_of_their_mean": 13}, "zero-point_change_eV": -0.1, "rates": {"100 °C": {"prefactor_THz": 640.0, "log10_of_the_rate_per_second": {"HSE06": -9.0, "DD-PBE0": -9.3, "HISS": -11.6, "HSE06, relaxed": -8.9}, "range_in_decades": 2.7, "H's_rate_over_D's": 6.7}, "250 °C": {"prefactor_THz": 150.0, "log10_of_the_rate_per_second": {"HSE06": -2.8, "DD-PBE0": -3.0, "HISS": -4.7, "HSE06, relaxed": -2.7}, "range_in_decades": 1.9, "H's_rate_over_D's": 3.1}, "400 °C": {"prefactor_THz": 80.0, "log10_of_the_rate_per_second": {"HSE06": 0.7, "DD-PBE0": 0.5, "HISS": -0.7, "HSE06, relaxed": 0.8}, "range_in_decades": 1.5, "H's_rate_over_D's": 2.3}}, "notes": ["At the saddle, in r²SCAN, the highest filled level lies over the conduction edge or within 0.3 eV of it, so in a larger cell the band may take its electrons.", "At the end, in r²SCAN, the highest filled level lies over the conduction edge or within 0.3 eV of it, so in a larger cell the band may take its electrons."]}]}], "note_on_the_runs": "A run of rough relaxations has up to four, with the time of all and the steps of the longest.", "run_times": ["rough r²SCAN relaxations of a search, in our DFT code, 8 runs (154 atoms): 295 to 550 s each on 8 vCPUs (AMD EPYC).", "rough r²SCAN bands, with their saddles and descents, in our DFT code, 22 runs (154 atoms): 119 to 2,361 s each on 8 vCPUs (AMD EPYC).", "r²SCAN saddle search and single point, in our DFT code, 4 runs (154 atoms): 171 to 280 s each on 8 vCPUs (AMD EPYC).", "single points in HSE06, DD-PBE0, HISS, with the search for lower states, in our DFT code, 5 runs (154 atoms): 33 to 38 s each on one H200.", "HSE06 saddle search and single point, in our DFT code, 3 runs (154 atoms): 22 to 26 s each on one H200.", "r²SCAN relaxation and single point, in our DFT code, 3 runs (154 atoms): 121 to 172 s each on 8 vCPUs (AMD EPYC).", "HSE06 relaxation and single point, in our DFT code, 3 runs (154 atoms): 18 to 19 s each on one H200.", "the whole cell's rough r²SCAN force constants, by finite differences, in our DFT code, 4 runs (154 atoms): 130 to 140 s each on one H200.", "single points in HSE06, DD-PBE0, HISS, with the search for lower states, in our DFT code (154 atoms): 88 s on one H100."]}